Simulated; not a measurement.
{"property": "ideal tensile strength", "host": "BP", "host_structure": "zinc-blende", "load": "tension along [1 1 1]", "series": ["Ideal strengths of zinc-blende BP", "The ideal strength of zinc-blende crystals in tension along [1 1 1]"], "definition": "The crystal is stretched along [1 1 1], which is z, with its atoms and the other five stresses relaxed. The x axis is along [1 -1 0]. The ideal strength is the first peak of the true stress against the engineering strain, along a path that keeps the cell's periodicity and the symmetry that the load leaves. It is an upper bound for a crystal with no defects, and real ones usually fail far below it.", "method": "r²SCAN, PBEsol and RPBE each relaxed the crystal and followed its own path, in VASP 6.6.1 (a patched build), in a cell of 2 atoms with 10,648 k-points and Gaussian smearing of 0.1 eV. All values are from plane waves to 600 eV and the PAW datasets B_GW and P_h. Stresses were corrected for the basis's Pulay stress. An optimiser of ours relaxed whatever the load's symmetry leaves free, until what was left should change the stress by about 1% or 0.02 GPa, though a point, even the peak, can be some 6% high where the crystal is about to give way. The highest point was then nudged, within that symmetry, and relaxed again more tightly. A fall of under 2% or 0.03 GPa isn't counted as a peak. The peak is the highest calculated point, so its strain can be off by half a step, and its stress can be about 2% low. HSE06 is a single point at r²SCAN's peak, on 216 k-points. Its stress is the slope of its energy along that path, with r²SCAN's change to the finer mesh added, so it only estimates its own peak. The runs had no spin. r²SCAN's path was tested near its highest stress, and further back if it was unstable there. The test took the phonons by finite displacements (Phonopy), at the 16 wavevectors of a supercell of 32 atoms with 108 k-points, and long waves in every direction from the elastic constants under that stress. It misses instabilities at other wavevectors, and any that has healed by that strain. Wavevectors are in the conventional cell's reciprocal vectors. Gaps are those on the k-mesh. There is no spin–orbit coupling, zero-point motion or temperature.", "known_errors": "On the cases calculated so far, the main method missed its check against published measurements, most of them taken from abstracts or at second hand: the limit in tension should be at least the strength of the best whiskers, nanowires and sheets, and was 2.4 times that at the median of 31 axes. But it was over 10% below in 5, mostly fcc metals along [1 1 0], whose measurements are themselves doubtful. Over all, the order was right in 84% of the pairs whose measurements differ by over 30%. In a sample of cases, a finer k-mesh with less smearing moved most peaks by under 1%, but several metals' by up to 7%. Where a curve pauses, the mesh can also decide whether that pause counts as the first peak, and so change the value severalfold. Single points in a second code, our DFT code, on the same structures gave most peak stresses within 2%, and all over 1 GPa within 6%. Where PBEsol's peak was estimated in the same way as HSE06's, as a test, it missed that functional's own by 1% at the median, but by over 10% in a few cases.", "peak_stress_GPa": {"r2SCAN": 36.4, "PBEsol": 37.9, "RPBE": 33.2, "HSE06": 39.5}, "agreement": "The methods span 6.3 GPa, or 17% of their mean size.", "strain_at_the_peak_percent": {"r2SCAN": 15.0, "PBEsol": 16.4, "RPBE": 15.0}, "how_the_path_ends": {"r2SCAN, PBEsol and RPBE": "The stress passes through a smooth peak."}, "earlier_instability": "In r²SCAN no tested phonon or long wave is clearly unstable at a strain of 15.0%, where the stress is 100% of its highest.", "peak_stress_over_modulus_under_this_load_r2SCAN": 0.085, "unstrained_crystal": {"space_group": "F-43m (216)", "conventional_cell_to_which_the_indices_refer": {"r2SCAN": {"a_ang": 4.535}, "PBEsol": {"a_ang": 4.521}, "RPBE": {"a_ang": 4.572}}, "modulus_under_this_load_from_the_elastic_constants_r2SCAN_GPa": 428, "the_same_from_a_parabola_through_the_path's_first_three_points_r2SCAN_GPa": 428, "structure_r2SCAN": {"cell_ang": [[-1.603, -0.926, 2.618], [1.603, -0.926, 2.618], [0.0, 1.851, 2.618]], "atoms_ang": ["B 0.000 0.000 0.000", "P 0.000 0.000 1.964"]}}, "path_r2SCAN": {"columns": ["strain_percent", "stress_GPa", "energy_meV_per_atom", "volume_change_percent", "strain_along_x_percent", "strain_along_y_percent", "the_B–P_bond_that_stretches_most_ang", "gap_eV"], "rows": ["0.0 | 0.0 | 0.0 | 0.0 | 0.0 | 0.0 | 1.964 | 1.41", "1.0 | 4.17 | 1.6 | 0.8 | -0.1 | -0.1 | 1.979 | 1.39", "2.5 | 10.0 | 9.4 | 2.1 | -0.2 | -0.2 | 2.004 | 1.35", "5.0 | 18.7 | 35.6 | 4.3 | -0.3 | -0.3 | 2.049 | 1.25", "7.5 | 25.8 | 76.0 | 6.6 | -0.4 | -0.4 | 2.099 | 1.15", "10.0 | 31.3 | 127.8 | 8.9 | -0.5 | -0.5 | 2.156 | 1.09", "12.5 | 34.9 | 187.7 | 11.3 | -0.5 | -0.5 | 2.22 | 1.09", "15.0 | 36.4 | 252.2 | 13.7 | -0.6 | -0.6 | 2.294 | 0.8", "17.5 | 35.6 | 317.1 | 16.1 | -0.6 | -0.6 | 2.377 | 0.55"]}, "tests_of_stability_r2SCAN": {"columns": ["strain_percent", "lowest_phonon", "stiffness_of_the_softest_long_wave_GPa"], "rows": ["15.0 | 5.83 THz at q = (0.5, 0.5, 0) | 14.2"]}, "path_PBEsol_strain_percent_and_stress_GPa": "0.0 0.0; 1.0 4.03; 2.5 9.74; 5.0 18.3; 7.5 25.5; 10.0 31.2; 12.5 35.3; 15.0 37.6; 16.4 37.9; 17.5 37.7; 18.8 36.6; 20.0 34.2", "path_RPBE_strain_percent_and_stress_GPa": "0.0 0.0; 1.0 3.82; 2.5 9.18; 5.0 17.1; 7.5 23.6; 10.0 28.6; 12.5 31.9; 15.0 33.2; 17.5 32.2", "at_the_highest_stress_r2SCAN": {"space_group": "R3m (160)", "stresses_xx_yy_zz_yz_xz_xy_GPa_tension_positive": [0.0, 0.0, 36.4, 0.0, 0.0, 0.0], "bonds_in_the_cell_with_their_lengths_unstrained_and_here_ang": ["1 B–P: 1.96 to 2.29", "3 B–P: 1.96 to 1.98"], "structure": {"cell_ang": [[-1.594, -0.92, 3.011], [1.594, -0.92, 3.011], [0.0, 1.84, 3.011]], "atoms_ang": ["B 0.000 0.000 -0.018", "P 0.000 0.000 2.276"]}}, "gaps_there_on_HSE06's_mesh_eV": {"HSE06": 1.44, "r2SCAN": 0.8}, "run_times": ["r²SCAN relaxation of the crystal, in VASP (2 atoms): 64 s on 16 vCPUs (AMD EPYC).", "r²SCAN relaxations along the path, in VASP (2 atoms): 301 s on 16 vCPUs (Intel Xeon).", "HSE06 single point at the peak, in VASP (2 atoms): 72 s on 32 vCPUs (AMD EPYC).", "r²SCAN single point at the peak, in VASP (2 atoms): 11 s on 16 vCPUs (AMD EPYC).", "r²SCAN phonons and stiffness of the unstrained crystal, in VASP (32 atoms): 982 s on 32 vCPUs (Intel Xeon).", "r²SCAN phonons and stiffness of the strained crystal, in VASP (32 atoms): 1,248 s on 32 vCPUs (AMD EPYC).", "PBEsol relaxation of the crystal, in VASP (2 atoms): 12 s on 16 vCPUs (AMD EPYC).", "PBEsol relaxations along the path, in VASP (2 atoms): 223 s on 16 vCPUs (Intel Xeon).", "RPBE relaxation of the crystal, in VASP (2 atoms): 17 s on 16 vCPUs (AMD EPYC).", "RPBE relaxations along the path, in VASP (2 atoms): 192 s on 16 vCPUs (AMD EPYC)."]}